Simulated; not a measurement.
{"material": "P2/c InNbO₄(110) on F-43m ZnTe(110)", "family": "junctions of semiconductors and insulators", "design": {"substrate": "ZnTe", "film": "InNbO4", "fit": 1}, "method": "One abrupt interface between two stoichiometric slabs in vacuum, at 0 K, with the film strained to the substrate. Indices are on the axes of each space group's standard setting. Each crystal was relaxed beforehand in r²SCAN+rVV10 in VASP. The learned potential PET-MAD ranked its faces and endings, and with D3 chose the arrangement, and but for magnetic metals and some other magnets set the film's thinning and inner displacements and each slab's far face, which DFT holds as they are. r²SCAN+rVV10 in our DFT code (PAW, 480 eV, dipole correction) relaxed up to 6 Å on each side of the interface, and the same atoms of each slab alone, for up to three pairs of endings. The values are those of the pair with the highest work of separation less the cost of its two cuts, which is the potential's less what the bare slabs gain in DFT. Band edges are those of the unstrained bulk crystals in HSE06, plus any spin–orbit shift from r²SCAN in VASP, lined up by the atoms' potentials in each slab's middle, and followed to the interface along any field there.", "check_against_measurements": {"summary": "The valence offsets were compared with published measurements on 103 pairs, whatever face was measured, and the conduction offsets on 40, many of them derived from measured gaps. They were 0.91 and 0.93 eV off (root mean square). Half of the valence offsets were within 0.38 eV, but 19 missed by over 1 eV, and the worst by 3.9 eV. Sorted afterwards, those with a face that is said to be made neutral by a partly filled plane, or with a warning of a field, did no better than predicting no change, and those with a gap of over 6 eV were about 1.2 eV off. The work and the dipole are unchecked. About a fifth of the library was added after this comparison: most of its magnets, ordered alloys and semimetals, every crystal of over 24 atoms, and those with Pr, Nd or a noble gas.", "properties": {"valence offset": {"bar": "missed, with a mean error in a change of 0.92 eV, against a bar of 0.35 and 1.76 for predicting no change", "least_change_taken_as_resolved": "0.95 eV"}, "conduction offset": {"bar": "missed, with a mean error in a change of 0.70 eV, against a bar of 0.35 and 1.42 for predicting no change", "least_change_taken_as_resolved": "0.95 eV"}}}, "known_limit": "Our DFT code often warns that a k-mesh, which is shifted off Γ, lacks the crystal's symmetry. For 107 bulk crystals with that warning, the HSE06 gaps were within 0.1 eV of VASP's. Its effect on the slabs is untested.", "warnings": ["Nothing tests how far the two crystals would react in time, or whether this interface could be grown. Other faces, endings or oxygen contents can give very different values."], "caution": "Some of these results are doubtful; see the notes after them.", "substrate": {"formula": "ZnTe", "space_group": "F-43m", "lattice_lengths_A": [6.085, 6.085, 6.085], "face": "(110)", "cells_in_the_ending": 1, "outer_planes_before_relaxing": "ZnTe, ZnTe at 2.2 Å", "on_the_relaxed_bare_face": "each element's outermost atom lies at a depth of 0.0 Å for Te and 0.7 Å for Zn", "hse06_gap_eV": 2.03, "r2scan_rvv10_gap_without_spin_orbit_coupling_eV": 1.83, "spin_orbit_coupling_included": true, "bare_ionisation_energy_eV": 5.37, "bare_electron_affinity_eV": 3.34}, "film": {"formula": "InNbO4", "space_group": "P2/c", "lattice_lengths_A": [4.849, 5.783, 5.146], "face": "(110)", "cells_in_the_ending": 1, "outer_planes_before_relaxing": "InNbO₂, O₂ at 0.8 Å, O₂ at 2.0 Å, InNbO₂ at 2.7 Å", "on_the_relaxed_bare_face": "each element's outermost atom lies at a depth of 0.0 Å for O, 0.7 Å for In and 0.7 Å for Nb", "note": "The lattice lengths are the unstrained crystal's, and the bare levels the strained film's.", "hse06_gap_eV": 4.87, "r2scan_rvv10_gap_without_spin_orbit_coupling_eV": 3.82, "spin_orbit_coupling_included": true, "bare_ionisation_energy_eV": 8.15, "bare_electron_affinity_eV": 3.28}, "fit": "2 cells of InNbO₄(110) on 3 of ZnTe(110), with [1-10] along [1-1-2], in 78.6 Å² and 174 atoms; the film is strained by +2.5% and −1.3% in the plane and −0.4% along its normal", "values": {"valence_offset_eV": -2.78, "conduction_offset_eV": 0.05, "work_of_separation_J_per_m2": 0.48, "shortest_distance_across_A": 1.94, "interface_dipole_eV": -0.01, "alignment": "between types I and II, as the two conduction edges are nearly level"}, "standard_errors": {}, "definitions": {"valence_offset_eV": "The film's valence edge less the substrate's.", "conduction_offset_eV": "The film's conduction edge less the substrate's.", "work_of_separation_J_per_m2": "The energy to part the interface into two relaxed slabs, with the film still strained.", "shortest_distance_across_A": "The shortest distance between an atom of the substrate and one of the film.", "interface_dipole_eV": "How far joining raises the film's levels against the substrate's, from where a common vacuum level puts them."}, "search": ["the learned potential PET-MAD, with D3's dispersion, relaxed 32 placings, and has a work of separation of 0.46 J/m² for this one", "ZnTe ends, before relaxing and in one cell of its face, in ZnTe, ZnTe at 2.2 Å", "InNbO₄ ends, before relaxing and in one cell of its face, in InNbO₂, O₂ at 0.8 Å, O₂ at 2.0 Å, InNbO₂ at 2.7 Å"], "other_endings": [], "bonding": "shortest distance across 1.94 Å (O–Zn, the film's atom first); contacts within 1.17 times their covalent radii and 0.7 Å of both atoms' shortest: O–Zn 2.5 per nm² at 1.94–2.03 Å, In–Te 1.3 per nm² at 2.79 Å, Nb–Te 1.3 per nm² at 3.25 Å", "structure": {"cell_A": [[4.303, 6.085, 0.0], [-8.606, 6.085, 0.0], [0.0, 0.0, 51.2]], "symbols": "Zn Te Zn Te Zn Te Zn Te Zn Te Zn Te Zn Te Zn Te Zn Te Zn Te Zn Te Zn Te Zn Te Zn Te Zn Te Zn Te Zn Te Zn Te Zn Te Zn Te Zn Te Zn Te Zn Te Zn Te Zn Te Zn Te Zn Te O O Nb In O O O O In Nb O O O O Nb In O O O O In Nb O O O O Nb In O O O O In Nb O O O O Nb In O O O O In Nb O O O O Nb In O O O O In Nb O O O O Nb In O O O O In Nb O O O O Nb In O O O O In Nb O O O O Nb In O O O O In Nb O O O O Nb In O O O O In Nb O O O O Nb In O O O O In Nb O O", "substrate_atoms": 54, "positions_from_the_learned_potential_A": [[-4.31, 5.62, 7.42], [-2.15, 10.49, 6.69], [-2.15, 9.14, 8.95], [-4.31, 7.61, 9.06], [-4.3, 12.16, 11.21], [-2.15, 10.63, 11.16], [-2.15, 9.13, 13.33], [-4.3, 7.61, 13.33], [-4.3, 6.09, 15.48], [-2.15, 10.65, 15.48], [-2.15, 9.13, 17.63], [-4.3, 7.61, 17.63], [-4.3, 6.04, 19.76], [-2.17, 10.63, 19.8], [-2.16, 8.92, 21.82], [-4.36, 7.56, 21.88], [-4.38, 6.09, 24.04], [-2.15, 10.57, 23.9], [-4.31, 11.7, 7.42], [2.15, 4.4, 6.69], [2.15, 3.06, 8.95], [-0.0, 1.53, 9.06], [0.0, 6.07, 11.21], [2.15, 4.55, 11.16], [-6.45, 9.13, 13.33], [-0.0, 1.52, 13.33], [0.0, 0.0, 15.48], [2.15, 4.56, 15.48], [2.15, 3.04, 17.63], [-0.0, 1.52, 17.63], [4.28, 6.1, 19.77], [2.14, 4.58, 19.73], [2.16, 3.06, 21.86], [-0.04, 1.6, 21.88], [-4.41, 11.76, 23.47], [2.13, 4.36, 24.06], [-0.01, 5.62, 7.42], [-2.15, 4.4, 6.69], [-2.15, 3.06, 8.95], [-0.0, 7.61, 9.06], [-4.3, 6.07, 11.21], [-2.15, 4.55, 11.16], [-2.15, 3.04, 13.33], [0.0, 7.61, 13.33], [-0.0, 6.09, 15.48], [-2.15, 4.56, 15.48], [-2.15, 3.04, 17.63], [-0.0, 7.61, 17.63], [0.01, 6.12, 19.82], [-2.13, 4.57, 19.79], [-2.15, 3.2, 22.06], [0.08, 7.63, 21.99], [0.08, 6.01, 24.05], [-2.2, 4.69, 24.21], [-6.51, 8.6, 44.44], [3.68, 5.65, 44.51], [2.67, 4.21, 43.77], [-7.81, 7.07, 43.84], [-3.25, 7.93, 43.35], [-6.63, 5.49, 43.23], [-5.02, 10.01, 42.16], [0.12, 1.88, 42.07], [-3.99, 8.24, 41.44], [-6.1, 5.16, 41.52], [-2.14, 9.41, 41.25], [-5.83, 7.27, 41.24], [-7.68, 5.83, 40.46], [1.51, 3.71, 40.41], [1.21, 1.85, 40.19], [3.35, 4.94, 40.17], [-4.97, 5.08, 39.66], [-4.34, 9.18, 39.5], [-6.69, 7.61, 38.48], [2.59, 5.6, 38.33], [-5.77, 5.74, 37.81], [-3.62, 8.8, 37.8], [-3.95, 6.95, 37.59], [-3.34, 10.9, 37.55], [-5.18, 9.47, 36.74], [-0.27, 1.25, 36.7], [3.71, 5.49, 36.49], [1.56, 2.46, 36.48], [-2.5, 8.69, 35.96], [-6.13, 6.68, 35.81], [-4.2, 11.22, 34.78], [0.77, 3.12, 34.62], [-3.29, 9.35, 34.11], [-5.44, 6.32, 34.1], [-5.77, 4.47, 33.89], [-5.16, 8.42, 33.85], [-7.0, 6.99, 33.03], [2.22, 4.85, 33.0], [1.89, 3.01, 32.78], [4.04, 6.06, 32.77], [-4.32, 6.21, 32.26], [-3.65, 10.28, 32.11], [-6.0, 8.73, 31.09], [3.25, 6.72, 30.92], [-5.09, 6.87, 30.43], [-2.95, 9.97, 30.4], [-3.25, 8.12, 30.16], [-6.97, 5.97, 30.17], [-4.5, 10.61, 29.33], [0.38, 2.39, 29.33], [0.11, 0.54, 29.03], [2.24, 3.6, 29.17], [-1.82, 9.96, 28.48], [-5.46, 7.84, 28.5], [-7.79, 6.31, 27.38], [1.43, 4.03, 27.29], [-2.5, 10.73, 26.66], [-4.36, 7.77, 26.97], [-5.11, 6.57, 25.76], [-4.16, 9.47, 26.35], [-2.2, 5.56, 44.44], [-0.62, 8.69, 44.51], [-1.63, 7.26, 43.77], [-3.51, 4.03, 43.84], [1.05, 4.89, 43.35], [-2.33, 2.45, 43.23], [-0.72, 6.96, 42.16], [-4.19, 4.92, 42.07], [0.31, 5.2, 41.44], [-1.79, 2.12, 41.52], [2.16, 6.36, 41.25], [-1.52, 4.23, 41.24], [-3.38, 2.78, 40.46], [-2.79, 6.75, 40.41], [-3.09, 4.89, 40.19], [-0.95, 7.98, 40.17], [-0.67, 2.04, 39.66], [-0.03, 6.13, 39.5], [-2.38, 4.57, 38.48], [-1.71, 8.64, 38.33], [-1.47, 2.7, 37.81], [0.68, 5.75, 37.8], [0.36, 3.91, 37.59], [0.96, 7.86, 37.55], [-0.88, 6.43, 36.74], [-4.57, 4.29, 36.7], [-0.59, 8.53, 36.49], [-2.74, 5.5, 36.48], [1.8, 5.65, 35.96], [-1.83, 3.63, 35.81], [0.1, 8.17, 34.78], [-3.53, 6.16, 34.62], [1.01, 6.3, 34.11], [-1.14, 3.27, 34.1], [-1.46, 1.43, 33.89], [-0.85, 5.38, 33.85], [-2.69, 3.94, 33.03], [-2.08, 7.9, 33.0], [-2.41, 6.05, 32.78], [-0.26, 9.11, 32.77], [-0.02, 3.16, 32.26], [0.65, 7.24, 32.11], [-1.71, 5.68, 31.07], [-1.04, 9.75, 30.89], [-0.79, 3.82, 30.42], [1.38, 6.9, 30.41], [1.01, 5.05, 30.19], [-2.65, 2.92, 30.1], [-0.15, 7.56, 29.27], [-3.89, 5.47, 29.27], [-4.22, 3.62, 29.04], [-2.01, 6.64, 29.15], [2.49, 6.75, 28.53], [-1.11, 4.81, 28.35], [-3.68, 3.29, 27.33], [-2.66, 7.19, 27.27], [1.65, 7.64, 26.85], [-0.25, 4.38, 26.78], [-0.95, 2.7, 26.4], [0.3, 6.29, 26.02]], "relaxed_positions_A": [[-4.31, 5.62, 7.42], [-2.15, 10.49, 6.69], [-2.15, 9.14, 8.95], [-4.31, 7.61, 9.06], [-4.3, 12.16, 11.21], [-2.15, 10.63, 11.16], [-2.15, 9.13, 13.33], [-4.3, 7.61, 13.33], [-4.3, 6.09, 15.48], [-2.15, 10.65, 15.48], [-2.15, 9.13, 17.63], [-4.3, 7.61, 17.63], [-4.31, 6.04, 19.75], [-2.18, 10.62, 19.8], [-2.17, 8.88, 21.79], [-4.38, 7.55, 21.89], [-4.4, 6.06, 24.04], [-2.14, 10.51, 23.9], [-4.31, 11.7, 7.42], [2.15, 4.4, 6.69], [2.15, 3.06, 8.95], [-0.0, 1.53, 9.06], [0.0, 6.07, 11.21], [2.15, 4.55, 11.16], [-6.45, 9.13, 13.33], [0.0, 1.52, 13.33], [0.0, 0.0, 15.48], [2.15, 4.56, 15.48], [2.15, 3.04, 17.63], [0.0, 1.52, 17.63], [4.29, 6.11, 19.78], [2.14, 4.58, 19.74], [2.16, 3.09, 21.87], [-0.03, 1.6, 21.9], [-4.39, 11.77, 23.5], [2.16, 4.34, 24.11], [-0.01, 5.62, 7.42], [-2.15, 4.4, 6.69], [-2.15, 3.06, 8.95], [-0.0, 7.61, 9.06], [-4.3, 6.07, 11.21], [-2.15, 4.55, 11.16], [-2.15, 3.04, 13.33], [0.0, 7.61, 13.33], [0.0, 6.09, 15.48], [-2.15, 4.56, 15.48], [-2.15, 3.04, 17.63], [0.0, 7.61, 17.63], [0.01, 6.11, 19.81], [-2.14, 4.57, 19.79], [-2.15, 3.2, 22.05], [0.09, 7.62, 21.99], [0.1, 5.98, 24.03], [-2.2, 4.68, 24.2], [-6.5, 8.61, 44.46], [3.69, 5.66, 44.52], [2.68, 4.22, 43.78], [-7.8, 7.08, 43.86], [-3.24, 7.94, 43.37], [-6.62, 5.5, 43.24], [-5.01, 10.02, 42.18], [0.12, 1.89, 42.09], [-3.99, 8.25, 41.46], [-6.09, 5.18, 41.53], [-2.13, 9.42, 41.27], [-5.82, 7.28, 41.26], [-7.67, 5.84, 40.48], [1.52, 3.72, 40.43], [1.22, 1.86, 40.21], [3.36, 4.95, 40.19], [-4.96, 5.09, 39.67], [-4.33, 9.19, 39.52], [-6.68, 7.62, 38.49], [2.6, 5.61, 38.34], [-5.77, 5.75, 37.83], [-3.61, 8.81, 37.82], [-3.94, 6.96, 37.6], [-3.33, 10.91, 37.57], [-5.17, 9.48, 36.75], [-0.26, 1.26, 36.72], [3.72, 5.5, 36.5], [1.57, 2.47, 36.49], [-2.49, 8.7, 35.98], [-6.12, 6.69, 35.83], [-4.19, 11.23, 34.79], [0.78, 3.13, 34.64], [-3.28, 9.36, 34.12], [-5.43, 6.33, 34.12], [-5.76, 4.48, 33.9], [-5.15, 8.43, 33.87], [-6.99, 7.0, 33.05], [2.23, 4.86, 33.01], [1.9, 3.02, 32.8], [4.05, 6.07, 32.79], [-4.31, 6.22, 32.28], [-3.64, 10.29, 32.12], [-5.99, 8.74, 31.11], [3.25, 6.74, 30.94], [-5.08, 6.88, 30.43], [-2.94, 9.98, 30.41], [-3.25, 8.13, 30.18], [-6.97, 5.98, 30.19], [-4.5, 10.62, 29.35], [0.39, 2.4, 29.34], [0.11, 0.55, 29.05], [2.24, 3.6, 29.17], [-1.82, 9.96, 28.5], [-5.45, 7.85, 28.51], [-7.8, 6.3, 27.4], [1.43, 4.08, 27.32], [-2.5, 10.73, 26.66], [-4.37, 7.78, 26.97], [-5.13, 6.57, 25.77], [-4.17, 9.49, 26.37], [-2.2, 5.57, 44.46], [-0.61, 8.7, 44.52], [-1.62, 7.27, 43.78], [-3.5, 4.04, 43.86], [1.06, 4.9, 43.37], [-2.32, 2.46, 43.24], [-0.71, 6.97, 42.18], [-4.18, 4.93, 42.09], [0.32, 5.21, 41.46], [-1.78, 2.13, 41.53], [2.17, 6.38, 41.27], [-1.52, 4.24, 41.26], [-3.37, 2.8, 40.48], [-2.78, 6.76, 40.43], [-3.08, 4.91, 40.21], [-0.94, 7.99, 40.19], [-0.66, 2.05, 39.67], [-0.02, 6.14, 39.52], [-2.38, 4.58, 38.49], [-1.71, 8.65, 38.34], [-1.46, 2.71, 37.83], [0.69, 5.76, 37.82], [0.36, 3.92, 37.6], [0.97, 7.87, 37.57], [-0.87, 6.44, 36.75], [-4.56, 4.3, 36.72], [-0.59, 8.54, 36.5], [-2.74, 5.51, 36.49], [1.81, 5.66, 35.98], [-1.82, 3.64, 35.83], [0.11, 8.18, 34.79], [-3.52, 6.17, 34.64], [1.02, 6.31, 34.12], [-1.13, 3.28, 34.12], [-1.45, 1.44, 33.9], [-0.85, 5.39, 33.87], [-2.69, 3.96, 33.05], [-2.08, 7.91, 33.01], [-2.4, 6.06, 32.8], [-0.25, 9.12, 32.79], [-0.01, 3.18, 32.28], [0.66, 7.25, 32.12], [-1.71, 5.69, 31.09], [-1.04, 9.78, 30.91], [-0.79, 3.83, 30.42], [1.38, 6.91, 30.42], [1.02, 5.07, 30.21], [-2.65, 2.94, 30.13], [-0.16, 7.57, 29.31], [-3.88, 5.47, 29.28], [-4.22, 3.62, 29.06], [-2.02, 6.64, 29.15], [2.49, 6.78, 28.54], [-1.12, 4.82, 28.37], [-3.68, 3.25, 27.35], [-2.66, 7.22, 27.27], [1.68, 7.63, 26.81], [-0.25, 4.41, 26.79], [-0.94, 2.72, 26.41], [0.29, 6.29, 26.02]], "largest_force_eV_per_A": 0.043}, "notes_on_the_results": {"warnings": ["The joined cell has rearranged, moving an atom of O in InNbO₄ by 1.2 Å, and another search could end elsewhere."]}, "run_times": ["structure search with the learned potential PET-MAD and D3 (174 atoms): 331 s on 16 vCPUs (AMD EPYC).", "r²SCAN+rVV10 potentials and edges of a bulk crystal in our DFT code, 2 runs (2 to 12 atoms): 4 to 7 s each on 16 vCPUs (AMD EPYC).", "HSE06 band edges of a bulk crystal in our DFT code, 2 runs (2 to 12 atoms): 10 to 26 s each on 16 vCPUs (AMD EPYC, Intel Xeon).", "r²SCAN+rVV10 relaxation of a slab in our DFT code, 3 runs (54 to 174 atoms): 40 to 453 s each on 16 vCPUs (AMD EPYC).", "r²SCAN+rVV10 single point of a slab in our DFT code, 3 runs (54 to 174 atoms): 43 to 255 s each on 16 vCPUs (AMD EPYC, Intel Xeon)."]}